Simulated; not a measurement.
{"formula": "Ge3O4", "space_group": "P4_2/mbc", "property": "surface energy and band edges", "of": {"face": "(2 1 0)", "terminations": ["half a plane of Ge, with O at 0.33 Å beneath it as cut", "half a plane of Ge, with O at 0.33 Å beneath it as cut"]}, "method": {"name": "r²SCAN on a slab", "program": "dft"}, "notes": ["The cut leaves half of one plane on each side, and a face that ends in a whole plane can have very different values.", "The slab's two sides end in the same planes, but their atoms may lie differently, so its energy and stress are their means, and any pair of numbers has one for each.", "The slab is bare and stoichiometric. A learned potential (PET-OMat) chose its cut and starting positions, from which r²SCAN relaxed it, with its middle held.", "The remaining notes are on the crystal's structure and ground state.", "The gap in r²SCAN is typically 20 to 30% too narrow, by our tests."], "caution": "Some of these results are doubtful; see the notes after them.", "structure": {"cell": {"a": 8.042, "c": 5.641}, "sites": [["Ge", "4d", 0, 0.5, 0.25], ["Ge", "8h", 0.1479, 0.1674, 0], ["O", "8g", 0.3318, 0.8318, 0.25], ["O", "8h", 0.1023, 0.6203, 0]], "relaxed_in": "r²SCAN", "starting_structure": "a guess, made by putting other elements into another crystal's structure, and relaxing or resizing it with learned potentials", "slab": {"atoms": 140, "thickness_A": 18.0, "surface_cell": {"a": 5.64, "b": 17.98, "gamma": 90.0}}}, "values": {"mean_surface_energy_J_per_m2": null, "ionisation_energy_eV": null, "electron_affinity_eV": null}, "ground_state": {"method": "r²SCAN", "program": "dft", "energy_above_hull_meV_per_atom": 100, "magnetic_order": "none"}, "notes_on_the_results": {"notes": ["More than 3.5 Å below the face, neighbouring atoms move 0.5 Å against each other as the slab relaxes, so it may no longer be a piece of this crystal. So its figures are unreliable, and none is given as a value.", "The cut breaks 9.9 Ge–O (1.90 to 2.04 Å) bonds per nm², besides 2.0 Ge–O (2.64 Å) contacts, for the two new faces together.", "The remaining notes are on the crystal's structure and ground state.", "Learned potentials relaxed some other structures of this formula and put them higher, and DFT didn't calculate them, so one may still be lower."], "on_the_method": {"known_error": "None applies, since it gives no value."}}, "run_times": {"this_property": ["The learned potential PET-OMat, first guess at the structure, which DFT may not use (28 atoms): 15 s on 4 vCPUs (Intel Xeon).", "The learned potential PET-OMat, screening and relaxations of candidate slabs, 4 runs: from 71 s (at most 128 atoms, 1 face) to 5.0 min (at most 128 atoms, 9 faces) on 16 vCPUs (Intel Xeon), summing to 14 min.", "r²SCAN relaxation in a fixed cell, 6 runs (cell with vacuum): from 25 s (56 atoms, 6 k-points, 7 steps) to 5.4 min (140 atoms, 8 k-points, 12 steps) on 16 vCPUs (Intel Xeon), summing to 12 min.", "r²SCAN single point, 9 runs: from 14 s (56 atoms, 8 k-points, cell with vacuum) to 9.5 min (140 atoms, 40 k-points, cell with vacuum) on 16 vCPUs, summing to 20 min.", "r²SCAN single point, 6 runs: from 16 s (28 atoms, 36 k-points) to 49 s (56 atoms, 6 k-points, cell with vacuum) on 4 vCPUs (Intel Xeon), summing to 3.0 min.", "r²SCAN single point with band energies, 3 runs (cell with vacuum): from 1.7 min (84 atoms, 8 k-points, bands at 18 k-points) to 11 min (140 atoms, 10 k-points, bands at 22 k-points) on 16 vCPUs (Intel Xeon), summing to 15 min.", "r²SCAN single point with band energies (28 atoms, 36 k-points, bands at 1 k-point): 13 s on 4 vCPUs (Intel Xeon).", "HSE06 single point with band energies (28 atoms, 36 k-points, bands at 1 k-point): 38 s on 16 vCPUs (AMD EPYC).", "HSE06 single point, 2 runs (56 atoms, 6 k-points, cell with vacuum): 2.0 to 3.0 min each on 16 vCPUs (Intel Xeon).", "Together these used 18 vCPU-hours.", "These runs were for 4 cuts of its faces together."]}}